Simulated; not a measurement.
{"material": "Pm-3m BaZrO₃(110) on P4/nmm LaCuOSe(102)", "family": "junctions of semiconductors and insulators", "design": {"substrate": "LaCuOSe", "film": "BaZrO3", "fit": 1}, "method": "One abrupt interface between two stoichiometric slabs in vacuum, at 0 K, with the film strained to the substrate. Indices are on the axes of each space group's standard setting. Each crystal was relaxed beforehand in r²SCAN+rVV10 in VASP. The learned potential PET-MAD ranked its faces and endings, and with D3 chose the arrangement, and but for magnetic metals and some other magnets set the film's thinning and inner displacements and each slab's far face, which DFT holds as they are. r²SCAN+rVV10 in our DFT code (PAW, 480 eV, dipole correction) relaxed up to 6 Å on each side of the interface, and the same atoms of each slab alone, for up to three pairs of endings. The values are those of the pair with the highest work of separation less the cost of its two cuts, which is the potential's less what the bare slabs gain in DFT. Band edges are those of the unstrained bulk crystals in HSE06, plus any spin–orbit shift from r²SCAN in VASP, lined up by the atoms' potentials in each slab's middle, and followed to the interface along any field there.", "check_against_measurements": {"summary": "The valence offsets were compared with published measurements on 103 pairs, whatever face was measured, and the conduction offsets on 40, many of them derived from measured gaps. They were 0.91 and 0.93 eV off (root mean square). Half of the valence offsets were within 0.38 eV, but 19 missed by over 1 eV, and the worst by 3.9 eV. Sorted afterwards, those with a face that is said to be made neutral by a partly filled plane, or with a warning of a field, did no better than predicting no change, and those with a gap of over 6 eV were about 1.2 eV off. The work and the dipole are unchecked. About a fifth of the library was added after this comparison: most of its magnets, ordered alloys and semimetals, every crystal of over 24 atoms, and those with Pr, Nd or a noble gas.", "properties": {"valence offset": {"bar": "missed, with a mean error in a change of 0.92 eV, against a bar of 0.35 and 1.76 for predicting no change", "least_change_taken_as_resolved": "0.95 eV"}, "conduction offset": {"bar": "missed, with a mean error in a change of 0.70 eV, against a bar of 0.35 and 1.42 for predicting no change", "least_change_taken_as_resolved": "0.95 eV"}}}, "warnings": ["Nothing tests how far the two crystals would react in time, or whether this interface could be grown. Other faces, endings or oxygen contents can give very different values."], "caution": "Some of these results are doubtful; see the notes after them.", "substrate": {"formula": "LaCuOSe", "space_group": "P4/nmm", "lattice_lengths_A": [4.043, 4.043, 8.748], "face": "(102)", "cells_in_the_ending": 1, "outer_planes_before_relaxing": "CuO, LaSe at 0.6 Å, LaSe at 0.9 Å, CuO at 1.5 Å", "on_the_relaxed_bare_face": "each element's outermost atom lies at a depth of 0.0 Å for O, 0.4 Å for Se, 0.6 Å for Cu and 0.7 Å for La", "hse06_gap_eV": 2.62, "r2scan_rvv10_gap_without_spin_orbit_coupling_eV": 1.82, "spin_orbit_coupling_included": true, "bare_ionisation_energy_eV": 4.48, "bare_electron_affinity_eV": 1.86}, "film": {"formula": "BaZrO3", "space_group": "Pm-3m", "lattice_lengths_A": [4.195, 4.195, 4.195], "face": "(110)", "cells_in_the_ending": 1, "outer_planes_before_relaxing": "O, BaZrO at 1.5 Å, O₂ at 3.0 Å (the cut goes through a plane of O₂, and leaves it partly filled, with O)", "on_the_relaxed_bare_face": "each element's outermost atom lies at a depth of 0.0 Å for O, 1.0 Å for Ba and 1.1 Å for Zr", "note": "The lattice lengths are the unstrained crystal's, and the bare levels the strained film's.", "hse06_gap_eV": 4.68, "r2scan_rvv10_gap_without_spin_orbit_coupling_eV": 3.74, "spin_orbit_coupling_included": true, "bare_ionisation_energy_eV": 7.17, "bare_electron_affinity_eV": 2.49}, "fit": "2 cells of BaZrO₃(110) on 1 of LaCuOSe(102), with [001] along [010], in 48.2 Å² and 126 atoms; the film is strained by +0.4% and −3.6% in the plane and +1.0% along its normal", "values": {"valence_offset_eV": -3.47, "conduction_offset_eV": -1.42, "work_of_separation_J_per_m2": 0.96, "shortest_distance_across_A": 2.59, "interface_dipole_eV": -0.79, "alignment": "staggered (type II), with the lower conduction edge in BaZrO₃ and the higher valence edge in LaCuOSe"}, "standard_errors": {}, "definitions": {"valence_offset_eV": "The film's valence edge less the substrate's.", "conduction_offset_eV": "The film's conduction edge less the substrate's.", "work_of_separation_J_per_m2": "The energy to part the interface into two relaxed slabs, with the film still strained.", "shortest_distance_across_A": "The shortest distance between an atom of the substrate and one of the film.", "interface_dipole_eV": "How far joining raises the film's levels against the substrate's, from where a common vacuum level puts them."}, "search": ["the learned potential PET-MAD, with D3's dispersion, relaxed 32 placings, and has a work of separation of 1.09 J/m² for this one", "LaCuOSe ends, before relaxing and in one cell of its face, in CuO, LaSe at 0.6 Å, LaSe at 0.9 Å, CuO at 1.5 Å", "BaZrO₃ ends, before relaxing and in one cell of its face, in O, BaZrO at 1.5 Å, O₂ at 3.0 Å (the cut goes through a plane of O₂, and leaves it partly filled, with O)"], "other_endings": [], "bonding": "shortest distance across 2.59 Å (Ba–O, the film's atom first); contacts within 1.17 times their covalent radii and 0.7 Å of both atoms' shortest: Ba–O 2.1 per nm² at 2.59 Å, O–La 6.2 per nm² at 2.60–2.63 Å, Ba–Cu 2.1 per nm² at 3.45 Å", "structure": {"cell_A": [[4.043, 0.0, 0.0], [0.0, 11.912, 0.0], [0.0, 0.0, 56.0]], "symbols": "Cu O Se La La Se Cu O Cu O Se La La Se Cu O Cu O Se La La Se Cu O Cu O Se La La Se Cu O Cu O Se La La Se Cu O Cu O Se La La Se Cu O Cu O Se La La Se Cu O O Ba Zr O O O Ba Zr O O O Ba Zr O O O Ba Zr O O O Ba Zr O O O Ba Zr O O O Ba Zr O O O Ba Zr O O O Ba Zr O O O Ba Zr O O O Ba Zr O O O Ba Zr O O O Ba Zr O O O Ba Zr O O", "substrate_atoms": 56, "positions_from_the_learned_potential_A": [[0.0, 7.51, 8.1], [0.0, 1.4, 7.58], [4.04, 9.9, 7.94], [4.04, 3.62, 8.26], [2.02, 0.49, 8.33], [2.02, 6.24, 8.34], [2.02, 8.87, 9.02], [2.02, 2.75, 9.02], [0.01, 10.06, 10.4], [4.04, 4.1, 10.51], [0.0, 0.61, 10.96], [4.04, 6.41, 11.13], [2.02, 3.21, 11.38], [2.02, 9.0, 11.49], [2.02, 11.44, 11.94], [2.02, 5.49, 11.96], [0.0, 0.94, 13.44], [0.0, 6.89, 13.44], [0.0, 3.39, 13.92], [0.0, 9.17, 14.08], [2.02, 5.99, 14.28], [2.02, 11.77, 14.44], [2.02, 2.31, 14.92], [2.02, 8.26, 14.92], [0.0, 3.68, 16.41], [0.0, 9.64, 16.41], [0.0, 6.13, 16.89], [0.0, 0.0, 17.05], [2.02, 8.73, 17.25], [2.02, 2.6, 17.4], [2.02, 5.05, 17.89], [2.02, 11.01, 17.89], [0.0, 6.42, 19.38], [0.0, 0.47, 19.38], [0.0, 8.88, 19.86], [0.0, 2.75, 20.02], [2.02, 11.47, 20.21], [2.02, 5.34, 20.37], [2.02, 7.8, 20.86], [2.02, 1.84, 20.86], [0.0, 9.14, 22.37], [0.0, 3.2, 22.38], [4.04, 11.63, 22.69], [0.0, 5.49, 23.07], [2.02, 2.31, 23.19], [2.02, 8.04, 23.32], [2.01, 10.52, 23.62], [2.03, 4.54, 23.93], [0.02, 11.8, 25.11], [0.01, 6.09, 25.31], [0.01, 2.25, 26.15], [0.01, 8.33, 26.02], [2.03, 5.17, 26.27], [2.04, 10.66, 26.05], [2.03, 1.07, 26.19], [2.03, 7.43, 26.94], [0.01, 3.64, 48.42], [2.03, 8.38, 47.39], [0.02, 5.24, 47.36], [2.04, 5.73, 47.59], [0.01, 7.05, 45.91], [0.02, 4.14, 45.71], [2.04, 5.48, 44.31], [0.01, 8.42, 44.36], [2.04, 8.53, 44.37], [0.01, 4.01, 42.85], [0.02, 6.98, 42.85], [2.04, 8.47, 41.35], [0.01, 5.49, 41.35], [2.04, 5.49, 41.35], [0.01, 6.98, 39.85], [0.02, 4.0, 39.85], [2.04, 5.49, 38.36], [0.01, 8.47, 38.35], [2.04, 8.47, 38.35], [0.01, 4.01, 36.86], [0.02, 6.98, 36.86], [2.04, 8.47, 35.36], [0.01, 5.49, 35.36], [2.04, 5.49, 35.36], [0.01, 6.98, 33.86], [0.02, 4.0, 33.87], [2.03, 5.48, 32.46], [0.01, 8.47, 32.41], [2.04, 8.54, 32.38], [0.01, 3.95, 30.85], [0.01, 7.09, 30.87], [2.03, 8.38, 29.39], [0.01, 5.43, 29.56], [2.03, 5.67, 29.57], [0.01, 4.64, 27.8], [0.01, 9.59, 48.42], [2.03, 2.42, 47.39], [0.02, 11.2, 47.36], [2.04, 11.68, 47.59], [0.01, 1.09, 45.91], [0.02, 10.1, 45.71], [2.04, 11.44, 44.31], [0.01, 2.47, 44.36], [2.04, 2.57, 44.37], [0.01, 9.96, 42.85], [0.02, 1.02, 42.85], [2.04, 2.51, 41.35], [0.01, 11.45, 41.35], [2.04, 11.45, 41.35], [0.01, 1.03, 39.85], [0.02, 9.96, 39.85], [2.04, 11.45, 38.36], [0.01, 2.52, 38.35], [2.04, 2.51, 38.35], [0.01, 9.96, 36.86], [0.02, 1.02, 36.86], [2.04, 2.51, 35.36], [0.01, 11.45, 35.36], [2.04, 11.45, 35.36], [0.01, 1.03, 33.86], [0.02, 9.96, 33.87], [2.04, 11.42, 32.36], [0.02, 2.44, 32.37], [2.04, 2.56, 32.32], [0.02, 10.12, 30.97], [0.01, 1.13, 30.72], [2.04, 2.44, 29.36], [0.02, 11.19, 29.3], [2.04, 11.64, 29.3], [0.01, 9.52, 28.27]], "relaxed_positions_A": [[0.0, 7.51, 8.1], [0.0, 1.4, 7.58], [4.04, 9.9, 7.94], [4.04, 3.62, 8.26], [2.02, 0.49, 8.33], [2.02, 6.24, 8.34], [2.02, 8.87, 9.02], [2.02, 2.75, 9.02], [0.01, 10.06, 10.4], [4.04, 4.1, 10.51], [0.0, 0.61, 10.96], [4.04, 6.41, 11.13], [2.02, 3.21, 11.38], [2.02, 9.0, 11.49], [2.02, 11.44, 11.94], [2.02, 5.49, 11.96], [0.0, 0.94, 13.44], [0.0, 6.89, 13.44], [0.0, 3.39, 13.92], [0.0, 9.17, 14.08], [2.02, 5.99, 14.28], [2.02, 11.77, 14.44], [2.02, 2.31, 14.92], [2.02, 8.26, 14.92], [0.0, 3.68, 16.41], [0.0, 9.64, 16.41], [0.0, 6.13, 16.89], [0.0, 0.0, 17.05], [2.02, 8.73, 17.25], [2.02, 2.6, 17.4], [2.02, 5.05, 17.89], [2.02, 11.01, 17.89], [0.0, 6.42, 19.38], [0.0, 0.47, 19.38], [0.0, 8.88, 19.86], [0.0, 2.75, 20.02], [2.02, 11.47, 20.21], [2.02, 5.34, 20.37], [2.02, 7.8, 20.86], [2.02, 1.84, 20.86], [0.0, 9.14, 22.35], [0.0, 3.2, 22.39], [4.04, 11.63, 22.71], [0.0, 5.49, 23.05], [2.02, 2.29, 23.18], [2.03, 8.05, 23.34], [2.02, 10.5, 23.66], [2.03, 4.54, 23.93], [0.01, 11.77, 25.14], [0.01, 6.07, 25.33], [0.01, 2.22, 26.17], [0.01, 8.31, 26.01], [2.03, 5.14, 26.25], [2.03, 10.65, 26.1], [2.03, 1.05, 26.21], [2.03, 7.39, 27.0], [0.01, 3.66, 48.45], [2.03, 8.4, 47.41], [0.01, 5.26, 47.39], [2.03, 5.74, 47.62], [0.01, 7.07, 45.94], [0.01, 4.16, 45.74], [2.03, 5.5, 44.34], [0.01, 8.44, 44.39], [2.03, 8.55, 44.4], [0.01, 4.03, 42.87], [0.01, 7.0, 42.88], [2.03, 8.49, 41.38], [0.01, 5.51, 41.38], [2.03, 5.51, 41.38], [0.01, 7.0, 39.88], [0.01, 4.02, 39.88], [2.03, 5.51, 38.38], [0.01, 8.49, 38.38], [2.03, 8.49, 38.38], [0.01, 4.03, 36.88], [0.01, 7.0, 36.89], [2.03, 8.49, 35.39], [0.01, 5.51, 35.39], [2.03, 5.51, 35.39], [0.01, 7.0, 33.89], [0.01, 4.02, 33.89], [2.03, 5.49, 32.47], [0.01, 8.5, 32.41], [2.03, 8.55, 32.45], [0.01, 3.97, 30.9], [0.01, 7.13, 30.87], [2.03, 8.38, 29.39], [0.01, 5.44, 29.58], [2.03, 5.64, 29.66], [0.01, 4.61, 27.85], [0.01, 9.61, 48.45], [2.03, 2.44, 47.41], [0.01, 11.22, 47.39], [2.03, 11.7, 47.62], [0.01, 1.11, 45.94], [0.01, 10.12, 45.74], [2.03, 11.46, 44.34], [0.01, 2.49, 44.39], [2.03, 2.59, 44.4], [0.01, 9.98, 42.87], [0.01, 1.04, 42.88], [2.03, 2.53, 41.38], [0.01, 11.47, 41.38], [2.03, 11.47, 41.38], [0.01, 1.05, 39.88], [0.01, 9.98, 39.88], [2.03, 11.47, 38.38], [0.01, 2.54, 38.38], [2.03, 2.53, 38.38], [0.01, 9.98, 36.88], [0.01, 1.04, 36.89], [2.03, 2.53, 35.39], [0.01, 11.47, 35.39], [2.03, 11.47, 35.39], [0.01, 1.05, 33.89], [0.01, 9.98, 33.89], [2.03, 11.45, 32.34], [0.01, 2.45, 32.37], [2.03, 2.57, 32.4], [0.01, 10.14, 30.99], [0.01, 1.15, 30.74], [2.03, 2.46, 29.36], [0.01, 11.2, 29.29], [2.03, 11.66, 29.35], [0.01, 9.52, 28.31]], "largest_force_eV_per_A": 0.017}, "notes_on_the_results": {"warnings": ["In the slab of BaZrO₃, the elements' potentials have shifted from the bulk's by amounts that differ by 0.26 eV, and their mean places its edges.", "BaZrO₃'s bare levels, and so the dipole, are those of its partly filled plane, and may be far from a real surface's. So may the line-up, where the crystals hardly bond."]}, "run_times": ["structure search with the learned potential PET-MAD and D3 (126 atoms): 224 s on 16 vCPUs (AMD EPYC).", "r²SCAN+rVV10 potentials and edges of a bulk crystal in our DFT code, 2 runs (5 to 8 atoms): 5 s each on 16 vCPUs (AMD EPYC).", "HSE06 band edges of a bulk crystal in our DFT code, 2 runs (5 to 8 atoms): 5 to 14 s each on 16 vCPUs (AMD EPYC, Intel Xeon).", "r²SCAN+rVV10 relaxation of a slab in our DFT code, 3 runs (56 to 126 atoms): 77 to 486 s each on 16 vCPUs (AMD EPYC, Intel Xeon).", "r²SCAN+rVV10 single point of a slab in our DFT code, 3 runs (56 to 126 atoms): 38 to 208 s each on 16 vCPUs (AMD EPYC)."]}